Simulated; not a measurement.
{"property": "segregation of a dopant, solute or vacancy to a planar fault", "host": "GaN", "host_structure": "zinc-blende", "fault": "intrinsic stacking fault on (1 1 1)", "guest": "Ge on a site of N, at a charge of −1", "series": ["Guests on sites of N at the intrinsic stacking fault on (1 1 1) in zinc-blende GaN"], "definition": "A segregation energy is that of the cell with the guest at a site, less that with it at the reference, 10.1 Å from the fault's middle. A negative one means that the fault binds the guest. The cell has a uniform background of opposite charge, and no free carriers. The record is for this charge alone, which needn't be the stable one. The fault is polar: in r²SCAN an electron's potential energy steps by +0.177 eV across it, as the height rises towards the cation face. So a negative guest lies 0.177 eV higher anywhere above the fault, until free carriers screen the step. Its energies are shifted to count from the crystal on the other side, with the repeated cell's own field taken out. Every method takes r²SCAN's step, so they agree more than they otherwise would.", "method": "r²SCAN, with plane waves and PAW, in a fixed periodic cell of 192 sites, in which the faults lie 21 Å apart and the guest 11.0 Å from its images. The learned potential PET-MAD, which knows no charge, relaxed 24 starts, with the guest or its neighbours pushed off each site. r²SCAN relaxed every atom, from each ideal site, shaken and without symmetry. The plane waves faded out smoothly about a cutoff of 510 eV, with Gaussian smearing of 0.01 eV, and energies are taken to zero width. The k-mesh was 2×2×1, shifted off Γ. The DFT code's search for lower electronic states ran on each final structure, and included magnetic ones. HSE06 and PBEsol repeated the main sites as single points on r²SCAN's structures, at 480 and 480 eV. The structures were scaled by 1.000 for PBEsol, which brings the pure host to that functional's own volume. There is no spin–orbit coupling, and no vibration or temperature. Neighbours are listed out to 2.38 Å, or to 1.22 times the nearest one's distance if that is more.", "known_errors": "No segregation energy has been checked against a measurement. Wider or longer cells moved ten guests' energies by 0.003 eV (3%) on average, and at most by 0.019. A search with about three times the starts, and harder shakes, changed one of 32 cases drawn at random by over 0.01 eV: an interstitial H, by 0.08. None of those guests had a lone pair.", "segregation_energy_on_the_site_nearest_the_fault's_middle_eV": {"r2SCAN": 0.199, "HSE06": 0.22, "PBEsol": 0.177}, "agreement": "The methods agree on the sign. They span 0.043, or 22% of their mean size.", "lowest_site_near_the_fault": {"height_ang": -2.92, "segregation_energy_eV": {"r2SCAN": 0.06, "HSE06": 0.063, "PBEsol": 0.056}}, "sites": [{"height_ang": -0.32, "segregation_energy_eV": {"r2SCAN": 0.199, "HSE06": 0.22, "PBEsol": 0.177}, "r2SCAN": {"without_the_guest": {"stacking": "hexagonal", "neighbours_ang": "4 Ga at 1.947", "bader_charge_e": -1.67}, "neighbours_ang": "3 Ga at 2.210, 1 Ga at 2.215", "move_off_the_site_ang": 0.02, "bader_charge_e": -0.82, "gap_on_a_mesh_that_misses_the_band_edges_eV": 1.66}}, {"height_ang": 2.27, "segregation_energy_eV": {"r2SCAN": 0.216, "HSE06": 0.232, "PBEsol": 0.199}, "r2SCAN": {"without_the_guest": {"stacking": "hexagonal", "neighbours_ang": "4 Ga at 1.946", "bader_charge_e": -1.66}, "neighbours_ang": "3 Ga at 2.208, 1 Ga at 2.221", "move_off_the_site_ang": 0.01, "bader_charge_e": -0.78, "gap_on_a_mesh_that_misses_the_band_edges_eV": 1.62}}, {"height_ang": -2.92, "segregation_energy_eV": {"r2SCAN": 0.06, "HSE06": 0.063, "PBEsol": 0.056}, "r2SCAN": {"without_the_guest": {"stacking": "cubic", "neighbours_ang": "4 Ga at 1.948", "bader_charge_e": -1.66}, "neighbours_ang": "4 Ga at 2.210", "move_off_the_site_ang": 0.03, "bader_charge_e": -0.8, "gap_on_a_mesh_that_misses_the_band_edges_eV": 1.76}}, {"height_ang": 4.87, "segregation_energy_eV": {"r2SCAN": 0.176}, "r2SCAN": {"without_the_guest": {"stacking": "cubic", "neighbours_ang": "4 Ga at 1.948", "bader_charge_e": -1.66}, "neighbours_ang": "3 Ga at 2.208, 1 Ga at 2.216", "move_off_the_site_ang": 0.0, "bader_charge_e": -0.77, "gap_on_a_mesh_that_misses_the_band_edges_eV": 1.63}}, {"height_ang": -8.11, "segregation_energy_eV": {"r2SCAN": -0.001}, "r2SCAN": {"without_the_guest": {"stacking": "cubic", "neighbours_ang": "4 Ga at 1.948", "bader_charge_e": -1.66}, "neighbours_ang": "3 Ga at 2.208, 1 Ga at 2.215", "move_off_the_site_ang": 0.0, "bader_charge_e": -0.77, "gap_on_a_mesh_that_misses_the_band_edges_eV": 1.8}}, {"height_ang": 10.06, "role": "the reference", "stands_at_eV": 0.177, "r2SCAN": {"without_the_guest": {"stacking": "cubic", "neighbours_ang": "4 Ga at 1.948", "bader_charge_e": -1.66}, "neighbours_ang": "3 Ga at 2.208, 1 Ga at 2.215", "move_off_the_site_ang": 0.0, "bader_charge_e": -0.77, "gap_on_a_mesh_that_misses_the_band_edges_eV": 1.74}}], "clean_fault_r2SCAN": {"energy_mJ_per_m2": -52.3, "expansion_along_the_normal_ang": -0.007, "volume_for_each_site_ang3": 11.38}, "perfect_crystal_r2SCAN": {"space_group": "F-43m (216)", "unstrained_cell_to_which_the_indices_refer": {"a_ang": 4.499, "b_ang": 4.499, "c_ang": 4.499, "alpha": 90.0, "beta": 90.0, "gamma": 90.0}, "bulk_modulus_at_fixed_shape_and_sites_GPa": 196, "unstrained_gap_eV": 2.18}, "structures_r2SCAN": {"about": "The atoms are those nearest the guest, in Å from it, with z along the fault's normal.", "cell_ang": [[9.543, -5.51, 0.0], [0.0, 11.019, 0.0], [0.0, 0.0, 20.771]], "at_a_height_of_-0.32_ang": ["Ge 0.000 0.000 0.000", "Ga 1.797 1.038 0.759", "Ga -0.001 -2.076 0.759", "Ga -1.798 1.037 0.759", "Ga 0.000 0.000 -2.215", "Ga 0.000 0.000 3.189", "N 1.662 2.843 0.019", "N 3.293 0.018 0.019", "N 1.630 -2.861 0.019", "N -1.663 2.842 0.019", "N -1.631 -2.861 0.019", "N -3.294 0.018 0.019", "N 1.647 0.951 -2.706", "N 0.000 -1.902 -2.706", "N -1.648 0.951 -2.706", "N 1.653 0.954 2.713", "N 0.000 -1.909 2.713", "N -1.654 0.954 2.712"], "at_the_reference": ["Ge 0.000 0.000 0.000", "Ga -1.801 -1.040 0.741", "Ga 0.001 2.080 0.741", "Ga 1.802 -1.040 0.741", "Ga 0.000 0.000 -2.215", "N -1.656 -2.848 0.003", "N 1.656 -2.848 0.003", "N -3.294 -0.010 0.003", "N -1.638 2.858 0.003", "N 1.639 2.858 0.003", "N 3.295 -0.010 0.003", "N 1.648 0.952 -2.706", "N 0.000 -1.903 -2.707", "N -1.648 0.952 -2.707", "N -1.656 -0.956 2.707", "N 0.000 1.912 2.707", "N 1.657 -0.956 2.707"]}, "run_times": ["r²SCAN relaxation of the perfect crystal, in the DFT code (2 atoms): 8 s on 8 vCPUs (AMD EPYC).", "r²SCAN relaxation of a fault, with single points of it and of the perfect crystal, in the DFT code, 2 runs (16 to 34 atoms): 32 to 112 s each on 16 vCPUs (AMD EPYC).", "a search of a guest's sites and forms on the learned potential PET-MAD (192 atoms): 152 s on 16 vCPUs (AMD EPYC).", "r²SCAN runs of the wide cell without a guest, in the DFT code, 2 runs (192 atoms): 71 to 72 s each on 16 vCPUs (AMD EPYC, Intel Xeon).", "r²SCAN relaxation and single point of a guest at one site, in the DFT code, 6 runs (192 atoms): 241 to 398 s each on 16 vCPUs (AMD EPYC, Intel Xeon).", "HSE06 single points on r²SCAN's structures, in the DFT code (192 atoms): 70 s on one H100.", "PBEsol search for the perfect crystal's volume, in the DFT code (2 atoms): 4 s on 8 vCPUs (AMD EPYC).", "PBEsol single points on r²SCAN's structures, in the DFT code, 4 runs (192 atoms): 100 to 183 s each on 16 vCPUs (AMD EPYC, AMD EPYC 9755)."]}